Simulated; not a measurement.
{"material": "I4₁md NbAs(001) on R-3m B(01-12)", "family": "metals on semiconductors and insulators", "design": {"substrate": "B", "film": "NbAs", "fit": 1}, "method": "One abrupt interface between two stoichiometric slabs in vacuum, at 0 K, with the film strained to the substrate. The bulk runs that line the slabs up are on that build too, but HSE06's edges are from an earlier one, and keep the places that they have there against the middle of r²SCAN+rVV10's gap. Indices are on the axes of each space group's standard setting. Each crystal was relaxed beforehand in r²SCAN+rVV10 in VASP. The learned potential PET-MAD ranked its faces and endings, and with D3 chose the arrangement, and but for magnetic metals and some other magnets set the film's thinning and inner displacements and each slab's far face, which DFT holds as they are. On earlier builds of our DFT code (PAW, 480 eV, dipole correction), r²SCAN+rVV10 first relaxed up to 6 Å on each side of the interface, and the same atoms of each slab alone, for up to three pairs of endings. The reported pair is the one that then had the highest work of separation less the cost of its two cuts, which is the potential's less what the bare slabs gain in DFT. The (001) of NbAs is cut with its metal outermost. Wherever its bare slab's outer plane isn't yet wholly of As, the method starts that slab again with its outer bilayer slid and turned over, so that each Nb lies over an atom of As in the next bilayer, and each As over one of Nb. The film is then joined to the substrate again. PET-MAD, with D3, tries 48 placings of the two relaxed slabs as rigid bodies, and r²SCAN+rVV10 relaxes the best. That cell ends 0.80 J/m² above the first, so the first is reported. In the reported joined cell, NbAs's outer plane is still wholly of Nb. The other bare slab is the search's own, and may not be its lowest. Band edges are those of the unstrained bulk crystals in HSE06, plus any spin–orbit shift, lined up by the atoms' potentials in each slab's middle, and followed to the interface along any field there.", "check_against_measurements": {"summary": "The barriers were compared with published measurements on 249 pairs, whatever face was measured and with a pair's two barriers related by its measured gap, and were 0.45 eV off for electrons and 0.53 for holes (root mean square), with the largest misses on wide gaps. Their differences between two substrates under one metal beat predicting none, though for electrons only narrowly without the gaps of over 5 eV, but those between two metals on one substrate didn't: they were 0.44 eV off against 0.38, though 70% of those measured at 0.2 eV or more had the right sign. The works were compared with those of 62 pairs, mostly from liquid drops on ceramics or glass and then raised by 28% (the median by which the solid metals' calculated surface energies exceed their liquids' measured surface tensions), and were 0.76 J/m² too high on average, most of all on nitrides, SiC and diamond, and their differences were worse than predicting none (1.04 against 0.54 J/m²). The dipole is unchecked. Where two metals' barriers were calculated to differ by 0.65 eV or more, the measured difference was typically a third of that, so a ranking of metals is the calculation's, and may not hold in real contacts. The 25 electron barriers that were calculated at 0.6 eV or less, with 1.5 eV or more for holes, were 0.5 eV too low on average. About a fifth of the library was added after this comparison: most of its magnets, ordered alloys and semimetals, every crystal of over 24 atoms, and those with Pr, Nd or a noble gas. Eleven electron barriers with those metals, seven of them Cr's, were then 0.77 eV off, or 0.43 without Cr on BN, which was 2.2 eV too low. Three more were stopped unfinished.", "properties": {"electron barrier": {"bar": "missed, with an error in a change of substrate of 0.63 eV, against a bar of 0.40 and 1.31 for predicting no change", "least_change_taken_as_resolved": "0.65 eV"}, "hole barrier": {"bar": "missed, with an error in a change of substrate of 0.80 eV, against a bar of 0.40 and 1.71 for predicting no change", "least_change_taken_as_resolved": "0.8 eV"}}, "failed": {"a barrier's change between two metals on one substrate": "an error of 0.44 eV, against a bar of 0.40 and 0.38 for predicting no change", "work of separation": "an error in a change of 1.04 J/m², against a bar of 0.45 and 0.54 for predicting no change"}}, "known_limit": "Against measurements of liquid metals on crystals with a gap, this method's works of separation did worse than predicting no change. They are those of ideal, clean faces, and can be many times the measured ones, above all on diamond, SiC and nitrides. Our DFT code often warns that a k-mesh, which is shifted off Γ, lacks the crystal's symmetry. For 107 bulk crystals with that warning, the HSE06 gaps were within 0.1 eV of VASP's. Its effect on the slabs is untested.", "warnings": ["Nothing tests how far the two crystals would react in time, or whether this interface could be grown. Other faces, endings or oxygen contents can give very different values."], "caution": "Some of these results are doubtful; see the notes after them.", "substrate": {"formula": "B", "space_group": "R-3m", "lattice_lengths_A": [4.896, 4.896, 12.508], "face": "(01-12)", "cells_in_the_ending": 1, "outer_planes_before_relaxing": "B, B₂ at 0.4 Å, B₂ at 1.0 Å, B₂ at 1.6 Å", "hse06_gap_eV": 2.05, "r2scan_rvv10_gap_without_spin_orbit_coupling_eV": 1.59, "spin_orbit_coupling_included": false, "bare_ionisation_energy_eV": 5.42, "bare_electron_affinity_eV": 3.37}, "film": {"formula": "NbAs", "space_group": "I4_1md", "lattice_lengths_A": [3.454, 3.454, 11.718], "face": "(001)", "cells_in_the_ending": 1, "outer_planes_before_relaxing": "Nb, As at 1.0 Å, Nb at 2.9 Å", "on_the_relaxed_bare_face": "each element's outermost atom lies at a depth of 0.0 Å for As and 1.0 Å for Nb", "note": "The lattice lengths are the unstrained crystal's, and the bare levels the strained film's.", "bare_work_function_eV": 4.51}, "fit": "2 cells of NbAs(001) on 1 of B(01-12), with [110] along [2-1-10], in 24.7 Å² and 76 atoms; the film is strained by +3.1% and +0.2% in the plane and −1.4% along its normal", "values": {"electron_barrier_eV": 1.17, "hole_barrier_eV": 0.89, "work_of_separation_J_per_m2": 2.79, "shortest_distance_across_A": 2.31, "interface_dipole_eV": -0.03}, "standard_errors": {}, "definitions": {"electron_barrier_eV": "The substrate's conduction edge less the Fermi level.", "hole_barrier_eV": "The Fermi level less the substrate's valence edge.", "work_of_separation_J_per_m2": "The energy to part the interface into two relaxed slabs, with the film still strained.", "shortest_distance_across_A": "The shortest distance between an atom of the substrate and one of the film.", "interface_dipole_eV": "How far joining raises the film's levels against the substrate's, from where a common vacuum level puts them."}, "search": ["the learned potential PET-MAD, with D3's dispersion, relaxed 32 placings, and has a work of separation of 5.16 J/m² for this one, against its own bare slabs", "B ends, before relaxing and in one cell of its face, in B, B₂ at 0.4 Å, B₂ at 1.0 Å, B₂ at 1.6 Å", "NbAs ends, before relaxing and in one cell of its face, in Nb, As at 1.0 Å, Nb at 2.9 Å"], "other_endings": [], "bonding": "shortest distance across 2.31 Å (Nb–B, the film's atom first); contacts within 1.17 times their covalent radii and 0.7 Å of both atoms' shortest: Nb–B 32.4 per nm² at 2.31–2.62 Å", "structure": {"cell_A": [[4.896, 0.0, 0.0], [0.0, 5.037, 0.0], [0.0, 0.0, 40.96]], "symbols": "B B B B B B B B B B B B B B B B B B B B B B B B B B B B B B B B B B B B B B B B B B B B B B B B B B B B B B B B B B B B As Nb As Nb As Nb As Nb As Nb As Nb As Nb As Nb", "substrate_atoms": 60, "positions_from_the_learned_potential_A": [[2.45, 2.43, 6.63], [3.26, 3.79, 6.98], [1.64, 3.79, 6.98], [4.01, 2.33, 7.52], [0.88, 2.33, 7.52], [2.45, 1.38, 7.97], [2.45, 4.8, 8.08], [0.98, 3.83, 8.57], [3.91, 3.83, 8.57], [1.58, 2.27, 9.2], [3.31, 2.27, 9.2], [2.45, 3.78, 9.58], [4.9, 4.81, 9.96], [0.87, 1.28, 10.35], [4.02, 1.28, 10.34], [1.44, 4.74, 10.99], [3.45, 4.74, 10.99], [0.0, 3.77, 11.44], [4.9, 2.11, 11.58], [3.45, 1.14, 12.03], [1.44, 1.14, 12.03], [4.03, 4.61, 12.69], [0.87, 4.61, 12.69], [4.9, 1.1, 13.06], [2.45, 2.11, 13.47], [3.32, 3.64, 13.84], [1.58, 3.64, 13.84], [3.89, 2.08, 14.5], [1.0, 2.08, 14.5], [2.45, 1.11, 14.95], [2.45, 4.49, 15.09], [1.0, 3.52, 15.54], [3.89, 3.52, 15.54], [1.58, 1.95, 16.2], [3.32, 1.95, 16.2], [2.45, 3.48, 16.57], [4.9, 4.49, 16.98], [0.87, 0.98, 17.35], [4.03, 0.98, 17.35], [1.44, 4.46, 18.01], [3.45, 4.46, 18.01], [0.0, 3.49, 18.46], [4.9, 1.83, 18.6], [3.46, 0.86, 19.03], [1.44, 0.87, 19.03], [4.03, 4.32, 19.7], [0.87, 4.32, 19.69], [0.0, 0.79, 20.07], [2.45, 1.82, 20.43], [3.32, 3.34, 20.84], [1.57, 3.34, 20.83], [3.88, 1.75, 21.46], [1.01, 1.75, 21.45], [2.45, 0.8, 21.97], [2.44, 4.2, 22.11], [0.91, 3.22, 22.47], [3.97, 3.22, 22.5], [1.55, 1.72, 23.14], [3.32, 1.73, 23.15], [2.42, 3.19, 23.54], [1.23, 3.92, 34.33], [1.23, 1.4, 33.42], [2.46, 0.14, 31.43], [0.01, 0.14, 30.48], [1.25, 1.41, 28.54], [1.23, 3.94, 27.61], [2.46, 2.69, 25.78], [0.03, 2.63, 24.71], [3.68, 1.4, 34.33], [3.68, 3.92, 33.42], [0.01, 2.66, 31.43], [2.46, 2.66, 30.48], [3.68, 3.91, 28.55], [3.71, 1.37, 27.62], [4.89, 0.11, 25.63], [2.44, 0.16, 24.71]], "relaxed_positions_A": [[2.45, 2.43, 6.63], [3.26, 3.79, 6.98], [1.64, 3.79, 6.98], [4.01, 2.33, 7.52], [0.88, 2.33, 7.52], [2.45, 1.38, 7.97], [2.45, 4.8, 8.08], [0.98, 3.83, 8.57], [3.91, 3.83, 8.57], [1.58, 2.27, 9.2], [3.31, 2.27, 9.2], [2.45, 3.78, 9.58], [4.9, 4.81, 9.96], [0.87, 1.28, 10.35], [4.02, 1.28, 10.34], [1.44, 4.74, 10.99], [3.45, 4.74, 10.99], [0.0, 3.77, 11.44], [4.9, 2.11, 11.58], [3.45, 1.14, 12.03], [1.44, 1.14, 12.03], [4.03, 4.61, 12.69], [0.87, 4.61, 12.69], [4.9, 1.1, 13.06], [2.45, 2.11, 13.47], [3.32, 3.64, 13.84], [1.58, 3.64, 13.84], [3.89, 2.08, 14.5], [1.0, 2.08, 14.5], [2.45, 1.11, 14.95], [2.45, 4.49, 15.09], [1.0, 3.52, 15.54], [3.89, 3.52, 15.54], [1.58, 1.95, 16.2], [3.32, 1.95, 16.2], [2.45, 3.48, 16.57], [4.9, 4.49, 16.98], [0.87, 0.98, 17.35], [4.03, 0.98, 17.35], [1.44, 4.46, 18.01], [3.45, 4.46, 18.01], [0.0, 3.49, 18.46], [4.9, 1.83, 18.6], [3.45, 0.86, 19.06], [1.44, 0.86, 19.05], [4.03, 4.33, 19.71], [0.87, 4.33, 19.69], [0.01, 0.82, 20.08], [2.45, 1.84, 20.49], [3.32, 3.37, 20.88], [1.58, 3.36, 20.83], [3.88, 1.79, 21.53], [1.0, 1.79, 21.49], [2.45, 0.84, 22.01], [2.42, 4.24, 22.1], [0.9, 3.26, 22.48], [3.95, 3.28, 22.57], [1.56, 1.76, 23.2], [3.32, 1.79, 23.24], [2.31, 3.29, 23.53], [1.34, 3.9, 34.52], [1.35, 1.38, 33.61], [2.57, 0.12, 31.62], [0.12, 0.13, 30.67], [1.35, 1.4, 28.72], [1.34, 3.92, 27.77], [2.63, 2.73, 25.93], [0.18, 2.62, 24.84], [3.79, 1.38, 34.52], [3.79, 3.9, 33.61], [0.12, 2.64, 31.62], [2.57, 2.64, 30.67], [3.8, 3.89, 28.73], [3.81, 1.36, 27.78], [5.02, 0.13, 25.8], [2.57, 0.18, 24.92]], "largest_force_eV_per_A": 0.071}, "notes_on_the_results": {"warnings": ["Alone, the slab of NbAs has rearranged, moving an atom of Nb by 2.1 Å. Its bare levels are that slab's, and the work is measured against it.", "The new slab is one more start, and not a search of the face's reconstructions, and the second joined cell is one more placing. A lower joined cell would have a higher work, and could have another line-up and dipole. The comparison with measurements had each search's own bare slabs and joined cell, so it doesn't test a work that is found this way."]}, "run_times": ["structure search with the learned potential PET-MAD and D3 (76 atoms): 214 s on 16 vCPUs (AMD EPYC).", "r²SCAN+rVV10 potentials and edges of a bulk crystal in our DFT code (12 atoms): 4 s on 16 vCPUs (AMD EPYC).", "HSE06 band edges of a bulk crystal in our DFT code (12 atoms): 7 s on 16 vCPUs (Intel Xeon).", "r²SCAN+rVV10 relaxation of a slab in our DFT code, 3 runs (16 to 76 atoms): 28 to 101 s each on 16 vCPUs (AMD EPYC).", "r²SCAN+rVV10 single point of a slab in our DFT code, 3 runs (16 to 76 atoms): 12 to 87 s each on 16 vCPUs (AMD EPYC).", "r²SCAN+rVV10 single point of a slab in our DFT code, 5 runs (16 to 76 atoms): 15 to 99 s each on 8 vCPUs (AMD EPYC, Intel Xeon).", "potentials and band edges of a bulk crystal in our DFT code, in r²SCAN+rVV10 (12 atoms): 4 s on 16 vCPUs (Intel Xeon).", "r²SCAN+rVV10 relaxation of a slab in our DFT code, 2 runs (16 to 76 atoms): 44 to 226 s each on 8 vCPUs (AMD EPYC, Intel Xeon).", "search of a film's placings with the learned potential PET-MAD and D3 (76 atoms): 49 s on 16 vCPUs (Intel Xeon).", "HSE06 band edges of B, at listed points and over the zone, in our DFT code (12 atoms): 10 s on 16 vCPUs (AMD EPYC)."]}